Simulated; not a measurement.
{"subject": "Segregation of C to the Σ27 (115)[1-10] symmetric tilt boundary of Cu (fcc)", "series": ["Guests at the Σ27 (115)[1-10] symmetric tilt boundary of Cu (fcc), in which the guest changes", "C at the grain boundaries of Cu (fcc), in which the boundary changes", "C at the Σ27 (115)[1-10] symmetric tilt boundary of fcc metals, in which the host changes"], "method": "Plane-wave PAW r²SCAN, at a cutoff of 450 eV, with no spin–orbit coupling, zero-point energy or entropy. The periodic cell has 216 sites and one guest for every 1.00 nm² of the boundary, 7.6 Å from its images. Its size is fixed, and its second boundary, whose atoms are held, is 12.5 Å away. The learned potential PET-MAD proposed forms at the boundary from 68 starts. r²SCAN relaxed 7 of those forms, mostly the likeliest to be lowest. The perfect crystal, in a cell of 108 sites, was searched likewise. The starts had the guest both on sites and in holes, and an atom that it replaces goes to the perfect crystal. A guest beside a vacancy wasn't tried, and a large one may lie lower there. Relaxations ran to 0.015 eV/Å, looser than the program's default, on 3 k-points with a Gaussian smearing of 0.25 eV. Each energy is a single point on 24 k-points, at a smearing of 0.15 eV, with a search for lower electronic states, extrapolated to no smearing. In those the program solves a few k-points and interpolates to the rest, which isn't its default, and the search's trials take a coarser mesh. The other cells' meshes are about as dense. The other methods are such single points on r²SCAN's lowest structures, scaled to their own volume of Cu: PBEsol (390 eV, lengths × 0.9964) and RPBE (390 eV, lengths × 1.0269). Neighbours are an element's atoms up to 1.25 times as far as its nearest. A segregation energy is a form's energy less that of the guest's lowest form in the perfect crystal, so a negative one means that the boundary binds it. Whether the guest would dissolve or precipitate isn't tested.", "known_errors": "In our tests on 14 cases in metals, twice the area moved the lowest segregation energy by 0.04 eV on average (6% of the mean size, and at most 0.20 eV), and the change in the work of separation by 0.05 eV on average (5% of the mean size, and at most 0.39 eV). Harder searches on other potentials found a form over 0.05 eV lower, in the bulk or at the boundary, in none of 40 random cases, and on the faces in 1 of 40.", "lab_check": "This sort missed its lab check, of segregation energies in metals. Differences between guests' enthalpies in one metal were off by 0.43 eV, or 139% of their measured size. The median of three of our higher-energy boundaries stood for a polycrystal. Ours is the lowest site's energy at 0 K, while a measurement is made hot, and averages over many sites.", "clean_boundary": {"method": "r²SCAN", "crystal": "fcc", "sigma": 27, "disorientation_deg": 31.59, "energy_J_m2": 0.767, "excess_volume_A": 0.1, "work_of_separation_J_m2": 3.08, "roomiest_hole_radius_A": 1.9, "roomiest_hole_radius_in_the_bulk_A": 1.79, "repeat_in_coincidence_cells": 2, "found_by": "A search of 4,129 trials on interatomic potentials, ranked by the learned PET-MAD, varied the grains' slide, the boundary's number of atoms and its repeat, at the crystal's composition. r²SCAN relaxed the lowest candidates, and this is the lowest of those that ended soundly, or the simplest that ties with it. Another form lies within 3% of its energy."}, "in_the_perfect_crystal": [{"form": "interstitial", "r²SCAN": {"nearest_site_of_the_clean_cell_A": 1.79, "guest_to_neighbours_A": {"Cu": [1.9, 1.9, 1.91, 1.91, 1.91, 1.91]}, "guest_Voronoi_volume_A3": 6.9, "largest_move_of_the_host_A": 0.12, "guest_Bader_charge_e": -1.01}}, {"form": "off its site, with one Cu site left empty 1.6 Å away", "r²SCAN": {"site_without_the_guest": {"neighbours": "12 Cu at a mean 2.53 Å", "Voronoi_volume_A3": 11.4}, "guest_off_that_site_A": 1.55, "guest_to_neighbours_A": {"Cu": [1.89, 1.89, 1.89, 1.89, 2.04]}, "guest_Voronoi_volume_A3": 9.7, "largest_move_of_the_host_A": 0.09, "guest_Bader_charge_e": -0.89, "above_the_lowest_eV": 1.0}}], "at_the_boundary": [{"form": "interstitial, 2.7 Å from the plane", "such_places_per_nm2": 6.02, "r²SCAN": {"nearest_site_of_the_clean_cell_A": 1.84, "guest_to_neighbours_A": {"Cu": [1.96, 1.96, 1.98, 1.98, 2.0, 2.01, 2.32, 2.43]}, "guest_Voronoi_volume_A3": 7.2, "largest_move_of_the_host_A": 0.12, "guest_Bader_charge_e": -1.03, "segregation_energy_eV": -0.55}}, {"form": "interstitial, 1.6 Å from the plane", "such_places_per_nm2": 6.02, "r²SCAN": {"nearest_site_of_the_clean_cell_A": 1.64, "guest_to_neighbours_A": {"Cu": [1.91, 1.91, 1.96, 1.96, 1.97, 1.97]}, "guest_Voronoi_volume_A3": 7.5, "largest_move_of_the_host_A": 0.27, "guest_Bader_charge_e": -1.0, "segregation_energy_eV": -0.55}}, {"form": "interstitial, 2.8 Å from the plane", "such_places_per_nm2": 6.02, "r²SCAN": {"nearest_site_of_the_clean_cell_A": 1.78, "guest_to_neighbours_A": {"Cu": [1.92, 1.92, 1.93, 1.93, 1.94, 1.95]}, "guest_Voronoi_volume_A3": 7.3, "largest_move_of_the_host_A": 0.16, "guest_Bader_charge_e": -1.01, "segregation_energy_eV": -0.47}}, {"form": "interstitial, 3.5 Å from the plane", "such_places_per_nm2": 6.02, "r²SCAN": {"nearest_site_of_the_clean_cell_A": 1.68, "guest_to_neighbours_A": {"Cu": [1.92, 1.93, 1.94, 1.94, 1.95, 1.95]}, "guest_Voronoi_volume_A3": 7.4, "largest_move_of_the_host_A": 0.24, "guest_Bader_charge_e": -1.01, "segregation_energy_eV": -0.45}}, {"form": "interstitial, on the plane", "such_places_per_nm2": 6.02, "r²SCAN": {"nearest_site_of_the_clean_cell_A": 1.31, "guest_to_neighbours_A": {"Cu": [1.94, 1.99, 1.99, 2.08, 2.08, 2.14, 2.14]}, "guest_Voronoi_volume_A3": 7.8, "largest_move_of_the_host_A": 0.67, "guest_Bader_charge_e": -1.0, "segregation_energy_eV": -0.4}}, {"form": "interstitial, 0.8 Å from the plane", "such_places_per_nm2": 6.02, "r²SCAN": {"nearest_site_of_the_clean_cell_A": 1.71, "guest_to_neighbours_A": {"Cu": [1.92, 1.93, 1.93, 1.93, 1.94, 1.94]}, "guest_Voronoi_volume_A3": 7.4, "largest_move_of_the_host_A": 0.27, "guest_Bader_charge_e": -0.99, "segregation_energy_eV": -0.29}}], "lowest_form": {"segregation_energy_eV": {"r²SCAN": -0.55, "PBEsol": -0.59, "RPBE": -0.39}, "agreement": "The methods agree on the sign. In r²SCAN, PBEsol and RPBE the boundary binds the guest. They span 0.20 eV, or 34% of the largest."}, "cohesion": {"method": "The cell is parted at the weakest cut that was found for the clean boundary (others may be as weak) by 13 Å of vacuum, with a dipole correction, and relaxed. The change in the work of separation is the guest's energy on the faces less that in its lowest form at the boundary (Rice and Wang's measure), so a positive one strengthens it and a negative one embrittles it. This is ideal brittle parting, with no plasticity, and it matters only as far as the guest gathers there. r²SCAN relaxed 5 of the potential's forms on the faces.", "lab_check": "This sort passed its lab check, of the sign of a guest's effect on cohesion in metals. Most of those measurements are loose, and the size of the change is unchecked.", "doubts": ["Some of these results are doubtful; see the notes after them."], "with_the_guest_in_its_lowest_form_on_or_just_under_either_face": {"form": "added, 0.6 Å beneath the outermost plane of a face, though open to the vacuum", "r²SCAN": {"guest_to_neighbours_A": {"Cu": [1.88, 1.88, 1.88, 1.88, 2.14]}, "largest_move_of_the_host_A": 0.14, "guest_Bader_charge_e": -0.93, "change_in_work_function_eV": 0.11, "segregation_energy_eV": -1.08}, "change_in_work_of_separation_eV_per_guest": {"r²SCAN": -0.53, "PBEsol": -0.47, "RPBE": -0.47}, "at_this_coverage": {"r²SCAN": {"J_m2": -0.09, "percent_of_the_clean_work": -2.8}}, "agreement": "The methods agree on the sign. In r²SCAN, PBEsol and RPBE it lowers the work of separation of the boundary. They span 0.06 eV, or 11% of the largest."}, "with_the_guest_left_where_that_cut_finds_it": "That cut misses the guest, which stays 2.1 Å under a face.", "notes_on_the_results": {"doubts": ["Relaxed again without the guest, the host of the lowest form on the faces ends in another form, 0.22 eV below the clean parted cell in r²SCAN. The guest's energies there count from that host. If it takes that form only once the guest has gone, they're too high by as much."]}}, "structure": {"about": "The lowest form at the boundary, relaxed in r²SCAN, in Å, from the guest outwards. The boundary is normal to z.", "cell": [[7.585, 0.0, 0.0], [0.0, 13.138, 0.0], [0.0, 0.0, 24.966]], "atoms": "C 0.00 0.00 0.00; Cu 1.33 -0.51 1.35; Cu -1.33 -0.51 1.34; Cu -1.32 1.40 -0.47; Cu 1.32 1.40 -0.46; Cu 1.31 -0.95 -1.19; Cu -1.30 -0.96 -1.18; Cu 0.00 1.59 1.69; Cu 0.00 -2.40 0.38; Cu 0.00 0.69 -2.55; Cu 2.55 1.63 1.71; Cu -2.55 1.63 1.71; Cu 0.00 -1.83 2.99; Cu 2.54 -2.43 0.37; Cu -2.55 -2.44 0.37; Cu 0.01 3.22 -1.51; Cu 0.01 -1.73 -3.17; Cu -2.54 0.69 -2.55; Cu 2.55 0.70 -2.55; Cu -1.26 3.62 0.63; Cu 1.27 3.62 0.63; Cu -1.27 0.24 3.70; Cu 1.27 0.23 3.71; Cu 1.27 -3.36 -1.58; Cu -1.26 -3.36 -1.58; Cu 3.79 -0.48 1.28; Cu -3.79 1.36 -0.45; Cu -3.79 -0.95 -1.16; Cu -2.54 -1.84 2.98; Cu 2.54 -1.84 2.98; Cu -2.53 3.21 -1.52; Cu 2.54 3.21 -1.52; Cu -2.52 -1.73 -3.17; Cu 2.54 -1.72 -3.17; Cu 1.26 -3.77 1.94; Cu -1.27 -3.77 1.94; Cu -1.25 2.48 -3.58; Cu 1.28 2.48 -3.58; Cu 1.25 2.79 3.38; Cu -1.26 2.79 3.38; Cu -1.25 -0.07 -4.60; Cu 1.27 -0.07 -4.60; Cu 0.00 -4.89 0.03; Cu -3.79 3.61 0.62; Cu -3.79 0.25 3.67; Cu -3.79 -3.35 -1.58; Cu 0.00 4.75 2.39; Cu 0.01 -4.12 -3.59; Cu -2.53 -4.92 0.03; Cu 2.53 -4.92 0.03; Cu 0.00 1.66 5.30; Cu 0.00 5.66 -0.35; Cu 3.79 -3.79 1.95; Cu -1.26 -2.97 4.74; Cu 1.27 -2.97 4.74; Cu 0.01 -0.93 5.69; Cu -1.25 5.00 -2.59; Cu 1.27 5.00 -2.59; Cu -3.78 2.48 -3.59; Cu 3.79 2.80 3.40; Cu -2.53 4.75 2.39; Cu 2.53 4.75 2.39; Cu -1.25 -2.43 -5.23; Cu 0.01 1.74 -5.64; Cu 1.28 -2.43 -5.23; Cu -3.78 -0.07 -4.62; Cu -2.52 -4.11 -3.59; Cu 2.54 -4.10 -3.59; Cu -2.53 1.66 5.31; Cu 2.53 1.66 5.31; Cu 0.00 -4.95 3.63; Cu -2.53 5.65 -0.36; Cu 2.53 5.65 -0.36; Cu -1.26 -5.79 -1.95; Cu 1.27 -5.79 -1.95; Cu -2.53 -0.93 5.68; Cu 2.54 -0.93 5.68; Cu 0.02 4.23 -4.66; Cu -2.51 1.75 -5.65; Cu 2.54 1.74 -5.65; Cu -0.01 4.16 4.95; Cu 2.52 -4.95 3.63; Cu -2.53 -4.95 3.63; Cu -1.26 -6.33 1.66; Cu 1.27 -6.33 1.65; Cu -3.79 -2.98 4.74; Cu -2.51 4.24 -4.67; Cu -3.78 5.01 -2.59; Cu 2.54 4.24 -4.67; Cu 0.02 -0.72 -6.83; Cu -3.78 -2.43 -5.23; Cu 2.52 4.16 4.95; Cu -2.53 4.16 4.95; Cu -3.79 -5.78 -1.95; Cu -2.51 -0.73 -6.83; Cu 2.54 -0.73 -6.83; Cu -1.26 0.77 7.27; Cu 1.27 0.77 7.27; Cu 1.26 6.10 4.06; Cu -1.26 6.10 4.06; Cu -1.25 -4.86 -5.60; Cu 1.28 -4.86 -5.60; Cu -3.79 -6.33 1.66; Cu 0.01 -6.49 -4.02; Cu 0.01 -3.41 6.87; Cu -1.26 3.21 6.90; Cu 1.27 3.21 6.90; Cu -1.24 3.57 -6.74; Cu 1.28 3.57 -6.74; Cu 1.26 -5.23 5.76; Cu -1.27 -5.23 5.76; Cu 0.02 -3.32 -7.20; Cu -1.25 1.32 -7.79; Cu 1.28 1.32 -7.79; Cu -2.51 -6.48 -4.02; Cu 2.54 -6.48 -4.02; Cu -2.52 -3.41 6.87; Cu 2.53 -3.41 6.87; Cu -1.25 -1.59 7.90; Cu 1.28 -1.59 7.90; Cu -3.78 0.77 7.27; Cu -3.79 6.10 4.06; Cu -2.51 -3.32 -7.20; Cu -3.78 -4.86 -5.60; Cu 2.55 -3.32 -7.20; Cu -1.24 5.87 -6.01; Cu 1.28 5.87 -6.01; Cu -3.79 3.21 6.90; Cu -3.77 3.57 -6.73; Cu 3.79 -5.24 5.76; Cu 1.26 5.61 6.48; Cu -1.27 5.61 6.48; Cu -3.77 1.31 -7.79; Cu -3.78 -1.59 7.91; Cu -1.24 -1.91 -8.82; Cu 1.28 -1.91 -8.82; Cu -3.77 5.87 -6.01; Cu 0.01 2.45 8.90; Cu 0.02 0.07 9.33; Cu 3.79 5.61 6.48; Cu 0.02 3.31 -8.87; Cu 0.02 -5.81 -7.54; Cu 0.02 0.15 -9.54; Cu -2.52 2.45 8.91; Cu 2.54 2.45 8.91; Cu -2.51 0.07 9.33; Cu 2.54 0.07 9.33; Cu 0.00 4.84 8.48; Cu -3.77 -1.91 -8.82; Cu -2.51 3.31 -8.87; Cu 2.55 3.31 -8.87; Cu 0.00 -5.89 7.84; Cu -2.51 -5.81 -7.54; Cu 2.55 -5.81 -7.54; Cu -2.51 0.15 -9.54; Cu 2.55 0.15 -9.54; Cu -1.25 -4.13 8.93; Cu 1.27 -4.13 8.93; Cu -1.24 5.38 -8.43; Cu 1.28 5.38 -8.43; Cu -2.53 4.84 8.48; Cu 2.53 4.84 8.48; Cu -2.53 -5.89 7.84; Cu 2.53 -5.89 7.84; Cu -1.24 -4.46 -9.11; Cu 1.28 -4.46 -9.11; Cu 0.02 -2.35 9.98; Cu -3.78 -4.13 8.92; Cu -2.51 -2.35 9.98; Cu 2.55 -2.35 9.98; Cu -3.77 5.38 -8.43; Cu -3.77 -4.46 -9.11; Cu -1.24 2.11 -10.54; Cu 1.28 2.11 -10.54; Cu -1.25 1.70 10.91; Cu 1.28 1.70 10.91; Cu 0.02 -3.26 -10.78; Cu -1.24 -1.18 -11.22; Cu 1.28 -1.18 -11.22; Cu -3.77 2.11 -10.54; Cu -1.25 4.14 10.54; Cu 1.28 4.14 10.54; Cu -1.24 -0.71 11.33; Cu 1.29 -0.71 11.33; Cu -2.51 -3.26 -10.78; Cu 2.55 -3.26 -10.78; Cu -3.78 1.70 10.91; Cu -1.24 4.66 -10.83; Cu 1.28 4.66 -10.83; Cu -3.77 -1.18 -11.22; Cu -1.26 6.50 9.92; Cu 1.27 6.50 9.92; Cu -3.78 4.14 10.54; Cu -3.77 -0.71 11.32; Cu 0.02 -6.42 -10.11; Cu 0.01 -4.84 10.98; Cu 0.02 0.75 -12.11; Cu -2.51 -6.42 -10.11; Cu 2.55 -6.42 -10.11; Cu -2.52 -4.84 10.98; Cu 2.54 -4.84 10.98; Cu -3.77 4.66 -10.83; Cu -2.51 0.75 -12.11; Cu 2.55 0.75 -12.11; Cu -3.79 6.49 9.92; Cu -1.25 -3.00 12.05; Cu 1.28 -3.00 12.05; Cu 0.02 3.25 -12.46; Cu -3.77 -3.00 12.05; Cu -1.25 -5.26 -11.85; Cu 1.28 -5.26 -11.85; Cu -2.51 3.25 -12.46; Cu 2.55 3.25 -12.46; Cu 0.01 5.84 12.15; Cu -3.78 -5.26 -11.85; Cu -2.52 5.84 12.14; Cu 2.54 5.84 12.14"}, "run_times": ["relaxations with the learned potential PET-MAD, which propose the guest's sites, 4 runs (108 to 216 atoms): 87 to 655 s each on 16 vCPUs (AMD EPYC, Intel Xeon).", "r²SCAN relaxation, 3 runs (108 to 109 atoms): 95 to 179 s each on 8 vCPUs (AMD EPYC).", "r²SCAN single point, with a search for lower electronic states, in the DFT code (108 atoms): 354 s on 16 vCPUs (AMD EPYC).", "r²SCAN single point, with a search for lower electronic states, in the DFT code, 6 runs (109 to 217 atoms): 40 to 100 s each on one H100.", "r²SCAN single point, with a search for lower electronic states, in the DFT code (108 atoms): 35 s on one H200.", "PBEsol stresses of the perfect crystal, for its lattice, in the DFT code (1 atoms): 4 s on 16 vCPUs (AMD EPYC).", "PBEsol single point, with a search for lower electronic states, in the DFT code, 2 runs (108 to 109 atoms): 428 to 594 s each on 8 vCPUs (AMD EPYC).", "RPBE stresses of the perfect crystal, for its lattice, in the DFT code (1 atoms): 5 s on 16 vCPUs (AMD EPYC).", "RPBE single point, with a search for lower electronic states, in the DFT code, 2 runs (108 to 109 atoms): 426 to 596 s each on 8 vCPUs (AMD EPYC).", "r²SCAN relaxation, 11 runs (216 to 217 atoms): 140 to 525 s each on 16 vCPUs (AMD EPYC, AMD EPYC 9R45, Intel Xeon).", "r²SCAN single point, with a search for lower electronic states, in the DFT code, 7 runs (216 to 217 atoms): 577 to 1,728 s each on 32 vCPUs (AMD EPYC, Intel Xeon).", "PBEsol single point, with a search for lower electronic states, in the DFT code, 6 runs (216 to 217 atoms): 28 to 37 s each on one H100.", "RPBE single point, with a search for lower electronic states, in the DFT code, 6 runs (216 to 217 atoms): 29 to 54 s each on one H100.", "r²SCAN relaxation, 8 runs (216 to 217 atoms): 14 to 22 s each on one H100."]}